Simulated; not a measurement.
{"material": "P6/mmm HfB₂(10-11) on P6₃mc BeO(11-20)", "family": "metals on semiconductors and insulators", "design": {"substrate": "BeO", "film": "HfB2", "fit": 1}, "method": "One abrupt interface between two stoichiometric slabs in vacuum, at 0 K, with the film strained to the substrate. Indices are on the axes of each space group's standard setting. Each crystal was relaxed beforehand in r²SCAN+rVV10 in VASP. The learned potential PET-MAD ranked its faces and endings, and with D3 chose the arrangement, and but for magnetic metals and some other magnets set the film's thinning and inner displacements and each slab's far face, which DFT holds as they are. r²SCAN+rVV10 in our DFT code (PAW, 480 eV, dipole correction) relaxed up to 6 Å on each side of the interface, and the same atoms of each slab alone, for up to three pairs of endings. The values are those of the pair with the highest work of separation less the cost of its two cuts, which is the potential's less what the bare slabs gain in DFT. Band edges are those of the unstrained bulk crystals in HSE06, plus any spin–orbit shift from r²SCAN in VASP, lined up by the atoms' potentials in each slab's middle, and followed to the interface along any field there.", "check_against_measurements": {"summary": "The barriers were compared with published measurements on 249 pairs, whatever face was measured and with a pair's two barriers related by its measured gap, and were 0.45 eV off for electrons and 0.53 for holes (root mean square), with the largest misses on wide gaps. Their differences between two substrates under one metal beat predicting none, though for electrons only narrowly without the gaps of over 5 eV, but those between two metals on one substrate didn't: they were 0.44 eV off against 0.38, though 70% of those measured at 0.2 eV or more had the right sign. The works were compared with those of 62 pairs, mostly from liquid drops on ceramics or glass and then raised by 28% (the median by which the solid metals' calculated surface energies exceed their liquids' measured surface tensions), and were 0.76 J/m² too high on average, most of all on nitrides, SiC and diamond, and their differences were worse than predicting none (1.04 against 0.54 J/m²). The dipole is unchecked. Where two metals' barriers were calculated to differ by 0.65 eV or more, the measured difference was typically a third of that, so a ranking of metals is the calculation's, and may not hold in real contacts. The 25 electron barriers that were calculated at 0.6 eV or less, with 1.5 eV or more for holes, were 0.5 eV too low on average. About a fifth of the library was added after this comparison: most of its magnets, ordered alloys and semimetals, every crystal of over 24 atoms, and those with Pr, Nd or a noble gas. Eleven electron barriers with those metals, seven of them Cr's, were then 0.77 eV off, or 0.43 without Cr on BN, which was 2.2 eV too low. Three more were stopped unfinished.", "properties": {"electron barrier": {"bar": "missed, with an error in a change of substrate of 0.63 eV, against a bar of 0.40 and 1.31 for predicting no change", "least_change_taken_as_resolved": "0.65 eV"}, "hole barrier": {"bar": "missed, with an error in a change of substrate of 0.80 eV, against a bar of 0.40 and 1.71 for predicting no change", "least_change_taken_as_resolved": "0.8 eV"}}, "failed": {"a barrier's change between two metals on one substrate": "an error of 0.44 eV, against a bar of 0.40 and 0.38 for predicting no change", "work of separation": "an error in a change of 1.04 J/m², against a bar of 0.45 and 0.54 for predicting no change"}}, "known_limit": "Against measurements of liquid metals on crystals with a gap, this method's works of separation did worse than predicting no change. They are those of ideal, clean faces, and can be many times the measured ones, above all on diamond, SiC and nitrides.", "warnings": ["Nothing tests how far the two crystals would react in time, or whether this interface could be grown. Other faces, endings or oxygen contents can give very different values."], "substrate": {"formula": "BeO", "space_group": "P6_3mc", "lattice_lengths_A": [2.689, 2.689, 4.366], "face": "(11-20)", "cells_in_the_ending": 1, "outer_planes_before_relaxing": "Be₂O₂, Be₂O₂ at 1.3 Å, Be₂O₂ at 2.7 Å", "on_the_relaxed_bare_face": "each element's outermost atom lies at a depth of 0.0 Å for O and 0.2 Å for Be", "hse06_gap_eV": 9.59, "r2scan_rvv10_gap_without_spin_orbit_coupling_eV": 8.51, "spin_orbit_coupling_included": false, "bare_ionisation_energy_eV": 8.56, "bare_electron_affinity_eV": -1.03}, "film": {"formula": "HfB2", "space_group": "P6/mmm", "lattice_lengths_A": [3.133, 3.133, 3.475], "face": "(10-11)", "cells_in_the_ending": 1, "outer_planes_before_relaxing": "B, Hf at 0.4 Å, B at 0.7 Å, B at 2.1 Å", "on_the_relaxed_bare_face": "each element's outermost atom lies at a depth of 0.0 Å for B and 0.2 Å for Hf", "note": "The lattice lengths are the unstrained crystal's, and the bare levels the strained film's.", "bare_work_function_eV": 4.36}, "fit": "3 cells of HfB₂(10-11) on 2 of BeO(11-20), with [1-10-1] along [1-101], in 40.7 Å² and 150 atoms; the film is strained by −0.9% and −1.0% in the plane and +0.3% along its normal", "values": {"electron_barrier_eV": 4.66, "hole_barrier_eV": 4.93, "work_of_separation_J_per_m2": 0.54, "shortest_distance_across_A": 1.71, "interface_dipole_eV": 0.73}, "standard_errors": {}, "definitions": {"electron_barrier_eV": "The substrate's conduction edge less the Fermi level.", "hole_barrier_eV": "The Fermi level less the substrate's valence edge.", "work_of_separation_J_per_m2": "The energy to part the interface into two relaxed slabs, with the film still strained.", "shortest_distance_across_A": "The shortest distance between an atom of the substrate and one of the film.", "interface_dipole_eV": "How far joining raises the film's levels against the substrate's, from where a common vacuum level puts them."}, "search": ["the learned potential PET-MAD, with D3's dispersion, relaxed 32 placings, and has a work of separation of 1.23 J/m² for this one", "BeO ends, before relaxing and in one cell of its face, in Be₂O₂, Be₂O₂ at 1.3 Å, Be₂O₂ at 2.7 Å", "HfB₂ ends, before relaxing and in one cell of its face, in B, Hf at 0.4 Å, B at 0.7 Å, B at 2.1 Å"], "other_endings": [], "bonding": "shortest distance across 1.71 Å (B–O, the film's atom first); contacts within 1.17 times their covalent radii and 0.7 Å of both atoms' shortest: B–O 2.5 per nm² at 1.71 Å, B–Be 2.5 per nm² at 2.10 Å, Hf–O 4.9 per nm² at 2.25–2.66 Å, Hf–Be 7.4 per nm² at 2.69–2.95 Å", "structure": {"cell_A": [[4.366, 4.657, 0.0], [-4.366, 4.657, 0.0], [0.0, 0.0, 40.96]], "symbols": "Be Be O O Be Be O O Be Be O O Be Be O O Be Be O O Be Be O O Be Be O O Be Be O O Be Be O O Be Be O O Be Be O O Be Be O O Be Be O O Be Be O O Be Be O O Be Be O O Be Be O O Be Be O O Be Be O O Be Be O O Be Be O O Be Be O O Be Be O O Be Be O O B Hf B B Hf B B Hf B B Hf B B Hf B B Hf B B Hf B B Hf B B Hf B B Hf B B Hf B B Hf B B Hf B B Hf B B Hf B B Hf B B Hf B B Hf B", "substrate_atoms": 96, "positions_from_the_learned_potential_A": [[-0.11, 5.27, 6.75], [2.07, 4.05, 6.75], [-1.61, 5.41, 6.56], [0.57, 3.9, 6.56], [0.0, 7.75, 7.83], [-2.18, 6.23, 7.83], [2.72, 3.11, 7.86], [0.54, 1.55, 7.86], [-0.0, 5.43, 9.23], [2.18, 3.89, 9.23], [-1.65, 5.44, 9.22], [0.53, 3.88, 9.22], [-0.0, 7.76, 10.56], [-2.18, 6.21, 10.56], [2.72, 3.1, 10.56], [0.53, 1.55, 10.56], [-0.0, 5.43, 11.9], [2.18, 3.88, 11.9], [-1.65, 5.43, 11.9], [0.53, 3.88, 11.9], [-0.0, 7.76, 13.24], [-2.18, 6.21, 13.24], [2.72, 3.1, 13.24], [0.53, 1.55, 13.24], [-0.0, 5.43, 14.59], [2.18, 3.88, 14.59], [-1.65, 5.43, 14.59], [0.53, 3.88, 14.59], [-0.0, 7.76, 15.93], [-2.18, 6.21, 15.93], [2.72, 3.1, 15.93], [0.53, 1.55, 15.93], [-0.0, 5.44, 17.26], [2.19, 3.88, 17.26], [-1.65, 5.44, 17.29], [0.55, 3.89, 17.26], [-0.0, 7.75, 18.58], [-2.18, 6.21, 18.62], [2.73, 3.1, 18.64], [0.53, 1.55, 18.64], [0.0, 5.43, 19.97], [2.18, 3.89, 19.96], [-1.64, 5.43, 19.99], [0.58, 3.9, 19.91], [-0.08, 7.71, 21.17], [-2.2, 6.09, 21.36], [2.69, 3.03, 21.34], [0.58, 1.53, 21.31], [-0.11, 0.61, 6.75], [-2.29, 4.05, 6.75], [2.76, 5.41, 6.56], [0.57, 8.56, 6.56], [0.0, 3.09, 7.83], [2.19, 6.23, 7.83], [-1.65, 3.11, 7.86], [0.54, 6.21, 7.86], [-0.0, 0.77, 9.23], [-2.19, 3.89, 9.23], [2.72, 5.44, 9.22], [0.53, 8.53, 9.22], [-0.0, 3.1, 10.56], [2.18, 6.21, 10.56], [-1.65, 3.1, 10.56], [0.53, 6.21, 10.56], [-0.0, 0.78, 11.9], [-2.18, 3.88, 11.9], [2.72, 5.43, 11.9], [0.53, 8.54, 11.9], [-0.0, 3.1, 13.24], [2.18, 6.21, 13.24], [-1.65, 3.1, 13.24], [0.53, 6.21, 13.24], [-0.0, 0.78, 14.59], [-2.18, 3.88, 14.59], [2.72, 5.43, 14.59], [0.53, 8.54, 14.59], [-0.0, 3.1, 15.93], [2.18, 6.21, 15.93], [-1.65, 3.1, 15.93], [0.53, 6.21, 15.93], [-0.01, 0.77, 17.25], [-2.19, 3.89, 17.24], [2.72, 5.42, 17.29], [0.53, 8.54, 17.29], [-0.01, 3.1, 18.52], [2.18, 6.21, 18.61], [-1.64, 3.1, 18.56], [0.54, 6.21, 18.63], [-0.01, 0.73, 19.95], [-2.17, 3.88, 19.91], [2.72, 5.4, 20.02], [0.53, 8.54, 19.97], [-0.08, 2.86, 20.83], [2.19, 6.31, 21.3], [-1.53, 3.05, 21.06], [0.57, 6.29, 21.28], [2.45, 6.41, 34.4], [0.61, 7.96, 34.13], [-1.3, 3.3, 33.9], [-0.17, 3.3, 32.37], [2.3, 6.41, 31.99], [0.41, 7.96, 31.69], [-2.86, 3.3, 30.23], [-0.39, 3.3, 29.88], [2.06, 6.41, 29.54], [-1.2, 1.75, 28.1], [1.25, 7.96, 27.75], [-0.66, 3.3, 27.41], [0.45, 6.4, 25.96], [-1.47, 1.74, 25.66], [0.99, 7.97, 25.25], [-2.26, 3.31, 23.79], [0.28, 6.35, 23.47], [2.71, 6.39, 23.34], [-1.92, 4.85, 34.4], [0.61, 1.75, 34.13], [-1.3, 6.41, 33.9], [-0.17, 6.41, 32.37], [-2.06, 4.85, 31.99], [0.41, 1.75, 31.69], [1.51, 1.75, 30.23], [-0.39, 6.41, 29.88], [-2.31, 4.85, 29.54], [-1.2, 4.85, 28.1], [1.25, 1.75, 27.75], [-0.65, 6.41, 27.4], [-3.92, 4.86, 25.96], [-1.47, 4.86, 25.64], [1.02, 1.76, 25.27], [-2.19, 6.43, 23.8], [-4.09, 4.94, 23.46], [-1.65, 4.88, 23.23], [2.45, 3.3, 34.4], [0.61, 4.86, 34.13], [3.07, 4.85, 33.9], [-0.17, 0.2, 32.37], [2.3, 3.3, 31.99], [0.41, 4.85, 31.69], [1.51, 4.85, 30.23], [3.97, 4.86, 29.88], [2.06, 3.3, 29.54], [-1.2, 7.96, 28.1], [1.25, 4.85, 27.75], [3.71, 4.85, 27.4], [0.44, 3.3, 25.97], [2.92, 3.3, 25.62], [1.01, 4.83, 25.26], [2.14, 4.82, 23.71], [0.19, 3.29, 23.56], [2.71, 3.3, 22.97]], "relaxed_positions_A": [[-0.11, 5.27, 6.75], [2.07, 4.05, 6.75], [-1.61, 5.41, 6.56], [0.57, 3.9, 6.56], [0.0, 7.75, 7.83], [-2.18, 6.23, 7.83], [2.72, 3.11, 7.86], [0.54, 1.55, 7.86], [-0.0, 5.43, 9.23], [2.18, 3.89, 9.23], [-1.65, 5.44, 9.22], [0.53, 3.88, 9.22], [-0.0, 7.76, 10.56], [-2.18, 6.21, 10.56], [2.72, 3.1, 10.56], [0.53, 1.55, 10.56], [-0.0, 5.43, 11.9], [2.18, 3.88, 11.9], [-1.65, 5.43, 11.9], [0.53, 3.88, 11.9], [-0.0, 7.76, 13.24], [-2.18, 6.21, 13.24], [2.72, 3.1, 13.24], [0.53, 1.55, 13.24], [-0.0, 5.43, 14.59], [2.18, 3.88, 14.59], [-1.65, 5.43, 14.59], [0.53, 3.88, 14.59], [-0.0, 7.76, 15.93], [-2.18, 6.21, 15.93], [2.72, 3.1, 15.93], [0.53, 1.55, 15.93], [0.0, 5.44, 17.28], [2.19, 3.88, 17.29], [-1.65, 5.44, 17.28], [0.54, 3.89, 17.26], [-0.0, 7.75, 18.62], [-2.18, 6.21, 18.64], [2.72, 3.1, 18.65], [0.52, 1.55, 18.63], [0.01, 5.44, 20.02], [2.18, 3.88, 20.01], [-1.64, 5.43, 19.99], [0.57, 3.89, 19.92], [-0.07, 7.72, 21.26], [-2.22, 6.14, 21.34], [2.68, 3.03, 21.36], [0.57, 1.53, 21.29], [-0.11, 0.61, 6.75], [-2.29, 4.05, 6.75], [2.76, 5.41, 6.56], [0.57, 8.56, 6.56], [0.0, 3.09, 7.83], [2.19, 6.23, 7.83], [-1.65, 3.11, 7.86], [0.54, 6.21, 7.86], [-0.0, 0.77, 9.23], [-2.19, 3.89, 9.23], [2.72, 5.44, 9.22], [0.53, 8.53, 9.22], [-0.0, 3.1, 10.56], [2.18, 6.21, 10.56], [-1.65, 3.1, 10.56], [0.53, 6.21, 10.56], [-0.0, 0.78, 11.9], [-2.18, 3.88, 11.9], [2.72, 5.43, 11.9], [0.53, 8.54, 11.9], [-0.0, 3.1, 13.24], [2.18, 6.21, 13.24], [-1.65, 3.1, 13.24], [0.53, 6.21, 13.24], [-0.0, 0.78, 14.59], [-2.18, 3.88, 14.59], [2.72, 5.43, 14.59], [0.53, 8.54, 14.59], [-0.0, 3.1, 15.93], [2.18, 6.21, 15.93], [-1.65, 3.1, 15.93], [0.53, 6.21, 15.93], [-0.01, 0.77, 17.28], [-2.19, 3.88, 17.26], [2.72, 5.43, 17.29], [0.53, 8.54, 17.28], [-0.01, 3.11, 18.55], [2.19, 6.2, 18.64], [-1.65, 3.11, 18.56], [0.54, 6.21, 18.63], [-0.02, 0.73, 19.99], [-2.18, 3.89, 19.94], [2.72, 5.4, 20.02], [0.52, 8.53, 19.99], [-0.08, 2.88, 20.87], [2.2, 6.32, 21.36], [-1.54, 3.05, 21.06], [0.57, 6.28, 21.3], [2.43, 6.35, 34.51], [0.59, 7.91, 34.24], [-1.32, 3.25, 34.01], [-0.19, 3.25, 32.48], [2.28, 6.35, 32.1], [0.39, 7.91, 31.8], [-2.88, 3.25, 30.35], [-0.41, 3.25, 29.99], [2.04, 6.35, 29.65], [-1.22, 1.7, 28.22], [1.23, 7.9, 27.85], [-0.67, 3.25, 27.51], [0.44, 6.35, 26.05], [-1.48, 1.69, 25.73], [0.98, 7.91, 25.33], [-2.26, 3.26, 23.88], [0.26, 6.3, 23.53], [2.7, 6.33, 23.4], [-1.94, 4.8, 34.51], [0.59, 1.7, 34.24], [-1.32, 6.35, 34.01], [-0.19, 6.35, 32.48], [-2.08, 4.8, 32.1], [0.39, 1.7, 31.8], [1.49, 1.7, 30.35], [-0.41, 6.36, 29.99], [-2.33, 4.8, 29.65], [-1.22, 4.8, 28.22], [1.24, 1.7, 27.85], [-0.67, 6.35, 27.5], [-3.93, 4.81, 26.04], [-1.47, 4.81, 25.73], [1.02, 1.71, 25.35], [-2.2, 6.37, 23.87], [-4.13, 4.87, 23.57], [-1.64, 4.82, 23.32], [2.43, 3.25, 34.51], [0.59, 4.8, 34.24], [3.04, 4.8, 34.01], [-0.19, 0.14, 32.48], [2.28, 3.25, 32.1], [0.39, 4.8, 31.8], [1.49, 4.8, 30.35], [3.95, 4.8, 29.99], [2.04, 3.25, 29.65], [-1.22, 7.91, 28.22], [1.24, 4.8, 27.86], [3.7, 4.8, 27.51], [0.43, 3.25, 26.06], [2.91, 3.25, 25.72], [1.0, 4.78, 25.35], [2.13, 4.77, 23.83], [0.16, 3.24, 23.64], [2.69, 3.26, 23.05]], "largest_force_eV_per_A": 0.015}, "run_times": ["structure search with the learned potential PET-MAD and D3 (150 atoms): 333 s on 16 vCPUs (AMD EPYC).", "r²SCAN+rVV10 potentials and edges of a bulk crystal in our DFT code (4 atoms): 3 s on 16 vCPUs (AMD EPYC).", "HSE06 band edges of a bulk crystal in our DFT code (4 atoms): 4 s on 16 vCPUs (AMD EPYC).", "r²SCAN+rVV10 relaxation of a slab in our DFT code, 3 runs (54 to 150 atoms): 58 to 767 s each on 16 vCPUs (AMD EPYC, Intel Xeon).", "r²SCAN+rVV10 single point of a slab in our DFT code, 3 runs (54 to 150 atoms): 68 to 268 s each on 16 vCPUs (AMD EPYC, Intel Xeon)."]}